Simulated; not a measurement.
{"property": "how strain changes a point defect's energies", "host": "wurtzite GaN", "formula": "GaN", "defect": "P on a site of N paired with an interstitial Ga", "symbol": "P_N–Ga_i", "method": "Plane-wave PAW DFT, in a supercell of 156 sites with one k-point away from Γ, Gaussian smearing of 0.01 eV and no symmetry, at 0 K and without vibrations, dispersion or spin–orbit coupling. Each charge starts from its own lowest site, structure and spin, which a search of many sites, rebonded shapes and random moves had found in r²SCAN and HSE06, without strain and with an older build. HSE06 relaxed the atoms to 0.005 eV/Å without strain, and to 0.01 at each strain of the series. DD-r²SCAN and r²SCAN each moved the atoms again, without strain. Each method has its own lattice and elastic constants, and its cutoff's middle is 510 eV in HSE06, 570 eV in DD-r²SCAN and 570 eV in r²SCAN. DD-r²SCAN is a dielectric-dependent global hybrid on r²SCAN, whose 18.4% of exact exchange is the inverse of r²SCAN's optical permittivity. G₀W₀ gives only the slope of the host's gap, on r²SCAN's orbitals and lattice and among 6×6×2 k-points, and warned that its gap or screening isn't converged. Each relaxed cell was searched for lower electronic states. A strained one starts from the unstrained structure and magnetic order, so another form may come lower under strain. Dipoles come from the stress less the perfect supercell's, averaged over the defect's own symmetry. Charged formation energies have Kumagai and Oba's correction, with r²SCAN's static permittivity and its slope in the strain. Their dipoles take the band edge's own slope, in place of the program's estimated offset.", "known_error": "Against measurements, and as a share of their mean size, HSE06 missed the volumes of 12 dopants in Si, Ge, GaAs and diamond by 20% on average, the pressure shifts of 16 levels in Si, Ge, GaAs and InP by 19%, and the traceless dipoles of 6 defects in Si and diamond by 26%, with every clear sign right. Most of those levels' shifts are largely the band's own. No other host was checked, and so no oxide or nitride.", "definitions": "Strain and stress are positive in tension. The conventional cell's a lies along x and its b in the plane of x and y, and tensors are listed as xx, yy, zz, yz, xz and xy. The elastic dipole is minus the formation energy's slope in the strain, with the atoms' chemical potentials fixed. The relaxation volume is that energy's slope in the pressure, where 1 Å³ is 6.24 meV/GPa. It's the crystal's change of volume at a fixed number of sites. An atom's listed neighbours are only its nearest, and may leave out bonds that are over about a tenth longer. A charged defect's values depend on where its electrons go, and have the Fermi level tied to the valence band's top unless they name the conduction band. Where a strain splits either edge, dipoles and slopes take its mean, while the series takes the highest valence state and the lowest conduction one. Under biaxial strain the crystal is a film on the named plane with a free face, and under uniaxial stress a bar along the named direction with free sides, both by linear elasticity. Slopes are for the printed orientation under each equivalent plane or direction. The series takes at each sign the one that lowers the energy most, as if the defect could turn. Each charge is oriented and turned by itself, so the difference of two charges' printed slopes needn't be a level's. The values hold only for the printed form and its copies under the host's symmetry. Any form on an unlike site or along an unlike bond (basal instead of along c, or the reverse) wasn't strained, though it can lie close in energy and have slopes of the other sign.", "notes": [], "host_crystal": {"space_group": "P6_3mc", "a_b_c_Å": {"HSE06": [3.185, 3.185, 5.178], "DD-r²SCAN": [3.171, 3.171, 5.157], "r²SCAN": [3.184, 3.184, 5.184]}, "volume_per_atom_Å3": {"HSE06": 11.37, "DD-r²SCAN": 11.23, "r²SCAN": 11.38}, "bulk_modulus_GPa": {"HSE06": 199, "DD-r²SCAN": 209, "r²SCAN": 196}, "elastic_constants_in_HSE06_GPa": {"C11": 368, "C12": 134, "C13": 96, "C33": 402, "C44": 101, "C66": 117}, "band_gap_eV": {"HSE06": 3.22, "DD-r²SCAN": 3.81, "r²SCAN": 2.37}, "gap_under_pressure_meV_per_GPa": {"HSE06": 38.6, "DD-r²SCAN": 37.6, "r²SCAN": 35.7, "G₀W₀": 46.2}, "dipole_to_add_per_unit_charge_for_the_conduction_band_in_HSE06_eV": [5.9, 5.9, 11.2, 0.0, 0.0, 0.0]}, "states": [{"charge": 3, "net_spin_μB": 0, "structure_in_HSE06": {"point_group_within_0.1_Å": "m", "in_words": "One P has 5 Ga at 2.25 to 2.43 Å, and lies on a site of N, which in the perfect crystal has 4 neighbours at a mean 1.95 Å. One Ga lies between the sites, with 3 N at 1.95 to 1.97 Å, 1 P at 2.43 Å and 6 Ga at 2.44 to 2.61 Å. The host's other largest moves are Ga by 0.42 Å, Ga by 0.42 Å and Ga by 0.30 Å.", "nearest_atoms_Å": ["P 0.73 0.42 -0.87", "Ga -0.73 -0.42 0.87", "N -0.88 1.32 1.73", "N 0.71 -1.42 1.73", "N -2.30 -1.33 1.63", "Ga 2.58 1.48 -0.14", "Ga 0.74 0.43 -3.15", "Ga 0.90 -1.79 -0.33", "Ga -1.11 1.67 -0.33", "Ga -2.56 -1.47 -0.44", "Ga 0.94 0.54 2.48", "Ga -0.83 -2.48 2.47", "Ga -2.57 0.52 2.47"]}, "Bader_charges_and_volumes_in_HSE06": "P -1.14 e and 20.5 Å³; Ga +1.52 e and 7.8 Å³; the perfect host's Ga +1.69 e and 9.1 Å³; the perfect host's N -1.69 e and 13.7 Å³", "elastic_dipole_eV": {"HSE06": [37.4, 38.4, 30.7, 1.3, 2.2, -0.8], "DD-r²SCAN": [38.6, 39.5, 31.7, 1.3, 2.2, -0.8], "r²SCAN": [38.1, 39.2, 31.3, 1.3, 2.2, -0.9]}, "relaxation_volume_Å3": {"HSE06": 28.6, "DD-r²SCAN": 28.1, "r²SCAN": 29.5}, "relaxation_volume_with_the_Fermi_level_at_the_conduction_band_Å3": {"HSE06": 47.1, "DD-r²SCAN": 46.2, "r²SCAN": 46.7}, "slopes_of_the_formation_energy": {"meV_per_%_of_biaxial_strain": {"(0 0 1)": {"HSE06": -610, "DD-r²SCAN": -627, "r²SCAN": -626}}, "meV_per_%_of_strain_under_uniaxial_stress": {"[1 0 0], [1 1 0]": {"HSE06": -201, "DD-r²SCAN": -205, "r²SCAN": -204}, "[0 1 0]": {"HSE06": -220, "DD-r²SCAN": -223, "r²SCAN": -225}}}}, {"charge": 1, "net_spin_μB": 0, "structure_in_HSE06": {"point_group_within_0.1_Å": "1", "in_words": "One P has 5 Ga at 2.24 to 2.32 Å, and lies on a site of N, which in the perfect crystal has 4 neighbours at a mean 1.95 Å. One N has 4 Ga at 1.89 to 2.00 Å, and lies 0.78 Å from a site of N, which in the perfect crystal has 4 neighbours at a mean 1.95 Å. One Ga lies between the sites, with 1 N at 1.89 Å, 1 N at 2.17 Å, 1 Ga at 2.25 Å, 1 P at 2.32 Å and 3 Ga at 2.42 to 2.62 Å. The host's other largest moves are Ga by 0.55 Å, Ga by 0.48 Å, Ga by 0.42 Å and Ga by 0.36 Å.", "nearest_atoms_Å": ["N -1.46 0.17 0.73", "Ga -0.33 -0.46 -0.65", "P 1.79 0.29 -0.07", "Ga -3.08 1.14 0.69", "Ga 0.05 1.42 0.95", "Ga -1.61 -1.81 0.91", "N 0.07 -2.51 -0.05", "Ga 3.62 1.29 0.72", "Ga -1.37 0.17 -2.55", "Ga 1.79 -1.84 0.71", "Ga 1.79 0.26 -2.36", "Ga 0.14 -2.57 -2.14"]}, "Bader_charges_and_volumes_in_HSE06": "P -1.20 e and 20.1 Å³; N -1.71 e and 12.8 Å³; Ga +0.73 e and 11.6 Å³", "elastic_dipole_eV": {"HSE06": [33.7, 33.8, 54.1, 1.8, -1.2, 5.0], "DD-r²SCAN": [34.8, 34.8, 56.0, 1.9, -1.4, 5.2], "r²SCAN": [33.8, 33.9, 53.5, 1.6, -1.2, 4.7]}, "relaxation_volume_Å3": {"HSE06": 32.7, "DD-r²SCAN": 32.2, "r²SCAN": 33.0}, "relaxation_volume_with_the_Fermi_level_at_the_conduction_band_Å3": {"HSE06": 38.9, "DD-r²SCAN": 38.2, "r²SCAN": 38.7}, "slopes_of_the_formation_energy": {"meV_per_%_of_biaxial_strain": {"(0 0 1)": {"HSE06": -415, "DD-r²SCAN": -424, "r²SCAN": -425}}, "meV_per_%_of_strain_under_uniaxial_stress": {"[1 0 0]": {"HSE06": -141, "DD-r²SCAN": -143, "r²SCAN": -143}, "[1 1 0]": {"HSE06": -198, "DD-r²SCAN": -202, "r²SCAN": -198}, "[0 1 0]": {"HSE06": -84, "DD-r²SCAN": -83, "r²SCAN": -90}}}}], "levels": [{"transition": "(+3/+1)", "above_the_valence_band_eV": {"DD-r²SCAN": 2.26, "r²SCAN": 1.41}, "growth_of_its_distance_from_the_valence_band_meV_per_GPa": {"HSE06": 13, "DD-r²SCAN": 13, "r²SCAN": 11}, "growth_of_its_distance_from_the_conduction_band_meV_per_GPa": {"HSE06": 26, "DD-r²SCAN": 25, "r²SCAN": 25}}], "agreement_of_the_methods": "Each of the defect's volumes and slopes has 3 methods. Of the 13 that aren't close to zero, they agree on every sign, and their range is a median 2% of the largest size. They agree on the order of the charges' volumes.", "series_in_HSE06": {"hydrostatic_pressure": {"volume_change_%": [-1.5, 0.0, 1.5], "pressure_GPa": [3.09, 0.0, -2.88], "band_gap_eV": [3.341, 3.225, 3.11], "charge_+3": {"change_in_formation_energy_meV": [536, 0, -524], "the_same_at_the_conduction_band_meV": [884, 0, -869], "mean_distance_from_P_to_its_5_nearest_Ga_Å": [2.294, 2.305, 2.315], "mean_distance_from_Ga_to_its_3_nearest_N_Å": [1.957, 1.958, 1.958]}, "charge_+1": {"change_in_formation_energy_meV": [616, 0, -598], "the_same_at_the_conduction_band_meV": [733, 0, -713], "mean_distance_from_P_to_its_5_nearest_Ga_Å": [2.275, 2.285, 2.295], "mean_distance_from_Ga_to_its_1_nearest_N_Å": [1.885, 1.89, 1.895]}, "(+3/+1)_above_the_valence_band_eV": [2.05, 1.973]}, "biaxial_strain_on_(0 0 1)": {"strain_%": [-2.0, -1.0, 0.0, 1.0, 2.0], "stress_GPa": [-9.77, -4.71, 0.0, 4.37, 8.4], "volume_change_per_unit_strain": 1.52, "band_gap_eV": [3.321, 3.282, 3.225, 3.094, 2.944], "rise_of_the_valence_top_beyond_its_mean_slope_meV": [15, 4, 0, 62, 137], "charge_+3": {"change_in_formation_energy_meV": [1281, 626, 0, -422, -800], "the_same_at_the_conduction_band_meV": [1569, 797, 0, -815, -1643], "mean_distance_from_P_to_its_5_nearest_Ga_Å": [2.286, 2.295, 2.305, 2.315, 2.325], "mean_distance_from_Ga_to_its_3_nearest_N_Å": [1.943, 1.95, 1.958, 1.964, 1.969]}, "charge_+1": {"change_in_formation_energy_meV": [820, 412, 0, -357, -712], "the_same_at_the_conduction_band_meV": [916, 469, 0, -488, -993], "mean_distance_from_P_to_its_5_nearest_Ga_Å": [2.267, 2.276, 2.285, 2.295, 2.305], "mean_distance_from_Ga_to_its_1_nearest_N_Å": [1.861, 1.875, 1.89, 1.905, 1.918]}}, "uniaxial_stress_along_[1 0 0]_unless_another_is_named": {"strain_%": [-1.0, 0.0, 1.0], "stress_GPa": [-3.15, 0.0, 3.02], "volume_change_per_unit_strain": 0.52, "band_gap_eV": [3.206, 3.225, 3.166], "rise_of_the_valence_top_beyond_its_mean_slope_meV": [39, 0, 36], "charge_+3": {"direction": ["[1 0 0]", null, "[0 1 0]"], "change_in_formation_energy_meV": [316, 0, -114], "the_same_at_the_conduction_band_meV": [260, 0, -291], "mean_distance_from_P_to_its_5_nearest_Ga_Å": [2.3, 2.305, 2.306], "mean_distance_from_Ga_to_its_3_nearest_N_Å": [1.954, 1.958, 1.958]}, "charge_+1": {"direction": ["[0 1 0]", null, "[1 1 0]"], "change_in_formation_energy_meV": [121, 0, -165], "the_same_at_the_conduction_band_meV": [102, 0, -224], "mean_distance_from_P_to_its_5_nearest_Ga_Å": [2.284, 2.285, 2.289], "mean_distance_from_Ga_to_its_1_nearest_N_Å": [1.885, 1.89, 1.891]}}}, "run_times": ["HSE06 relaxation and search for lower states of the perfect supercell, in the DFT code (156 atoms): 30 s on one H200.", "HSE06 relaxation and search for lower states, in the DFT code, 2 runs (157 atoms): 28 to 33 s each on one H100.", "HSE06 relaxations and searches for lower states under strain of the perfect supercell, in the DFT code, 4 runs (156 atoms): 46 to 88 s each on one H200.", "HSE06 relaxations and searches for lower states under strain, in the DFT code, 2 runs (157 atoms): 189 to 220 s each on one H100.", "HSE06 relaxations and searches for lower states under strain of the perfect supercell, in the DFT code (156 atoms): 52 s on one H100.", "DD-r²SCAN relaxation and search for lower states of the perfect supercell, in the DFT code (156 atoms): 40 s on one H200.", "DD-r²SCAN relaxation and search for lower states, in the DFT code, 2 runs (157 atoms): 40 s each on one H100.", "r²SCAN relaxation and search for lower states of the perfect supercell, in the DFT code (156 atoms): 181 s on 8 vCPUs (AMD EPYC).", "r²SCAN relaxation and search for lower states, in the DFT code, 2 runs (157 atoms): 182 to 224 s each on 8 vCPUs (AMD EPYC 9755)."]}